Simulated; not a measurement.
{"property": "nucleation of a metal on a surface: a small cluster, flat against heaped", "metal": "Pt", "atoms": 2, "substrate": "θ-TaN(0001), with a full layer of NH in the places of the next N", "series": ["Pt clusters on θ-TaN(0001), with a full layer of NH in the places of the next N, by the number of atoms", "Clusters of 2 atoms on θ-TaN(0001), with a full layer of NH in the places of the next N, by the metal", "Clusters of 2 Pt atoms, by the substrate"], "slab": "The slab was cut from the bulk crystal, with 7 atomic layers, and Ta outermost on both sides before its top was covered. The lowest 3 are held at the bulk's places. Its cell has 108 atoms. θ-TaN has the structure of WC, and isn't the usual hexagonal phase, ε. Barrier films are mostly cubic or amorphous. The full, ordered layer is an idealised ending.", "method": "Plane-wave PAW DFT, with a dipole correction, a 3×3 k-mesh and 0.15 eV of Gaussian smearing, from which the energies are extrapolated to none. PBEsol (cutoff 510 eV) chose the structures. r²SCAN+rVV10 (570 eV) and RPBE (510 eV) relaxed those again wherever they give a value, with no wider search. All are on r²SCAN+rVV10's lattice. In the DFT code each final energy had a search for lower electronic states with collinear spins, which doesn't try every magnetic order. There is no spin–orbit, zero-point or thermal term, and no vibrations were calculated. The free atom is in each method's lowest state, which needn't be the real atom's.", "search": "The learned potentials PET-MAD-S v1.6.0 and PET-OMat-S v1.0.0 (with D3) and a third one relaxed 406 random, grown and altered starts, some of them as deep as the lone adatom, and any that split or came within 4.3 Å of its periodic image was dropped. PBEsol at 450 eV on a 2×2 k-mesh shifted off Γ began to relax 37 of their low structures, and went on with 13, of which 8 had the full settings. A potential also chose some of the relaxations' steps, but every structure here ends on DFT's own forces (at most 0.06 eV/Å, or 0.08 in the other relaxed methods).", "definitions": "A cluster is heaped if an atom sits on top of others, or stands over 1.2 Å above one and clearly further from the slab, so an upright one counts. Any other is called flat, and can be tilted, puckered or even three-dimensional. Either may be a saddle. One under which a bond of the slab has parted counts apart, as reacted. Reactions, alloying and defects weren't searched for. But for their difference, the energies are of the lower of flat and heaped, and a positive binding is a gain.", "known_errors": "This method missed our own marks against measurements. In r²SCAN+rVV10, dimers' binding on metals had a median error of 47% (0.09 eV; always guessing the measured median gives 34%), too strong in 6 of 14, with the right sign in 10 of 11 changes over 0.1 eV. Lone atoms' binding, nearly all on metals, had a median error of 26% (0.53 eV; always guessing the measured median gives 15%), too strong in 21 of 26, with the right sign in 48 of 62 changes over 0.1 eV. Whether the flat cluster of six is the lower gave the observed wetting in 50 of 59 pairs, and wrongly said 'wets' in 9 and 'does not wet' in 0, while guessing that metals alone are wetted gets 50. No nitride, silica or passivated face was among these. A search of twice the effort from another seed, on 25 random pairs of this sort, ended over 0.1 eV lower for 8 of 129 structures and as much higher for 1 (by at most 1.2 eV, or 11% of that one's binding against free atoms). It found 6 forms that the first hadn't, and missed 3. With a denser mesh (and a metal one layer thicker) or a wider sheet, the binding per atom of 12 clusters of four against free atoms moved by at most 0.09 eV (2%). Heaped less flat moved by at most 0.11 eV (10% of its mean size), but for one case whose new search missed the lowest heap, by 2.0 eV.", "doubts": ["Some of these results are doubtful; see the notes after them."], "energies_eV": {"heaped less flat, for the whole cluster (positive if flat is lower)": {"PBEsol": -0.75, "r²SCAN+rVV10": -0.58}, "binding per atom, against lone adatoms": {"PBEsol": 0.97, "r²SCAN+rVV10": 0.91}, "binding of the last atom, against a lone adatom": {"PBEsol": 1.93, "r²SCAN+rVV10": 1.81}, "energy per atom over the bulk metal": {"PBEsol": 3.17, "r²SCAN+rVV10": 3.21}, "binding per atom, against free atoms": {"PBEsol": 3.24, "r²SCAN+rVV10": 2.9}}, "agreement_on_the_sign": {"heaped less flat, for the whole cluster (positive if flat is lower)": "all 2 methods agree", "binding per atom, against lone adatoms": "all 2 methods agree"}, "reacted_over_the_lowest_intact_in_PBEsol_eV": -1.5, "structures_in_PBEsol": {"surface_cell_ang": [[10.15, 0.0], [-5.07, 8.79]], "flat": {"shape": "a line", "raised_atoms": 0, "distances_between_neighbours_ang": [2.45], "each_atom's_nearest_in_the_slab_ang": ["H 1.81, N 1.99", "N 2.00, H 2.11"], "heights_over_the_clean_slab's_highest_atom_but_H_ang": [1.71, 2.07], "largest_move_of_a_slab_atom_but_H_ang": 0.23, "bader_charge_e": -0.18, "atoms'_Hirshfeld_moments_muB": [0.0, 0.0], "moment_of_the_cell_muB": 0.0, "work_function_eV": 4.17, "binding_within_the_cluster_lifted_off_and_frozen_eV": 3.97, "binding_of_that_frozen_cluster_to_the_slab_eV": 1.76, "distance_to_its_periodic_image_ang": 8.0, "atoms_from_its_middle_ang": ["Pt -1.12 -0.46 -0.18", "Pt 1.12 0.46 0.18"], "nearest_slab_atoms_ang": ["H -2.75 -0.88 -0.85", "N -2.20 -0.71 -1.84", "N 0.70 0.83 -1.74", "H 0.28 1.73 -1.29", "H 2.97 -0.67 -0.87", "H 0.53 -2.14 -0.87", "H 3.06 2.28 -0.87", "H -2.01 2.18 -0.86", "Ta -0.33 -0.65 -3.02", "N 0.56 -2.20 -1.90", "N 3.09 -0.69 -1.90", "H -1.99 -3.54 -0.87", "N -2.02 2.27 -1.89", "N 3.09 2.28 -1.89"]}, "heaped": {"shape": "a line", "raised_atoms": 1, "distances_between_neighbours_ang": [2.31], "each_atom's_nearest_in_the_slab_ang": ["H 3.76", "N 2.09, N 2.10, H 2.41"], "heights_over_the_clean_slab's_highest_atom_but_H_ang": [3.94, 1.63], "largest_move_of_a_slab_atom_but_H_ang": 0.14, "bader_charge_e": -0.14, "atoms'_Hirshfeld_moments_muB": [0.0, 0.0], "moment_of_the_cell_muB": 0.0, "work_function_eV": 4.56, "binding_within_the_cluster_lifted_off_and_frozen_eV": 4.19, "binding_of_that_frozen_cluster_to_the_slab_eV": 2.29, "distance_to_its_periodic_image_ang": 10.1, "atoms_from_its_middle_ang": ["Pt -0.01 0.00 1.16", "Pt 0.01 0.00 -1.16"], "nearest_slab_atoms_ang": ["N -1.36 -0.43 -2.69", "N 1.07 0.97 -2.68", "H 1.91 1.15 -2.08", "H -1.95 -1.06 -2.09", "H 1.19 -2.04 -1.77", "H -1.34 2.33 -1.78", "N 1.20 -2.07 -2.80", "Ta 0.32 -0.54 -4.00", "N -1.39 2.43 -2.80"]}, "reacted": {"shape": "a line", "distances_between_neighbours_ang": [2.5], "each_atom's_nearest_in_the_slab_ang": ["H 1.58, H 1.59, N 2.02", "N 1.88"], "heights_over_the_clean_slab's_highest_atom_but_H_ang": [1.89, 1.65], "slab_bonds_parted": {"H–N": 2}, "largest_move_of_a_slab_atom_but_H_ang": 0.16, "bader_charge_e": 0.1, "atoms'_Hirshfeld_moments_muB": [0.0, 0.0], "moment_of_the_cell_muB": 0.0, "work_function_eV": 4.42, "distance_to_its_periodic_image_ang": 7.7, "atoms_from_its_middle_ang": ["Pt 0.77 -0.98 0.12", "Pt -0.77 0.98 -0.12"], "nearest_slab_atoms_ang": ["H 0.68 -0.76 1.68", "H 1.71 -2.10 0.74", "N -1.60 1.06 -1.80", "N 1.17 -0.53 -1.81", "H 1.03 2.53 -0.75", "H 1.11 -3.36 -0.75", "H -1.47 -1.87 -0.75", "Ta 0.21 1.01 -2.91", "N 1.09 2.58 -1.78", "H 3.48 -1.90 -0.76", "N 1.08 -3.42 -1.77", "N -1.55 -1.93 -1.78", "H -1.48 4.00 -0.75", "Ta 0.18 -1.89 -2.94"]}}, "lone_adatom": {"binding_against_the_free_atom_eV": {"PBEsol": 2.27, "r²SCAN+rVV10": 2.0, "RPBE": 1.16}, "in_PBEsol": {"each_atom's_nearest_in_the_slab_ang": ["N 1.95, H 2.18"], "heights_over_the_clean_slab's_highest_atom_but_H_ang": [1.89], "largest_move_of_a_slab_atom_but_H_ang": 0.16, "bader_charge_e": -0.22, "atoms'_Hirshfeld_moments_muB": [0.0], "moment_of_the_cell_muB": 0.0, "work_function_eV": 3.8}}, "free_atom's_unpaired_electrons": {"PBEsol": 2.0, "r²SCAN+rVV10": 2.0, "RPBE": 2.0}, "bulk_metal_cohesive_energy_eV": {"PBEsol": 6.41, "r²SCAN+rVV10": 6.11, "RPBE": 4.83}, "clean_slab_in_PBEsol": {"work_function_eV": 2.85}, "notes_on_the_results": {"doubts": ["The lone adatom is only metastable. A separate search found one that stretches or opens a bond of the surface, and is more strongly bound by 1.33 eV in r²SCAN+rVV10 (40% of its binding) and 1.28 eV in RPBE (52% of its binding).", "No energy in RPBE is given that would use PBEsol's flat cluster of 2. ", "With 2 Pt a reacted structure lies lower in PBEsol, so the intact ones that the energies use are only metastable.", "The program questioned the state or energy of the lone adatom in r²SCAN+rVV10 (lower_energy_magnetic_state), the heaped cluster in r²SCAN+rVV10 (lower_energy_magnetic_state), the free atom in PBEsol (fractionally_occupied_shell) and the clean slab in r²SCAN+rVV10 (lower_energy_magnetic_state).", "The clean slab is magnetic in r²SCAN+rVV10, which may be an artefact, and the energies there include whatever of that magnetism the metal quenches."]}, "run_times": ["relaxations with a learned potential, and not DFT, 6 runs (109 to 110 atoms): 1 to 9 s each on one shared H100.", "search for a cluster's structures on the learned potential PET-MAD-S v1.6.0, 2 runs (109 to 110 atoms): 294 to 327 s each on 8 vCPUs (AMD EPYC, Intel Xeon).", "search for a cluster's structures on the learned potential PET-OMat-S v1.0.0, 2 runs (109 to 110 atoms): 157 to 354 s each on 8 vCPUs (AMD EPYC, Intel Xeon).", "PBEsol points of a first look at a cluster, in the DFT code, 8 runs (109 to 110 atoms): 103 to 301 s each on 8 vCPUs (AMD EPYC, AMD EPYC 9755, Intel Xeon).", "PBEsol points of a first look at a cluster (first steps chosen on PET-MAD-S v1.6.0, corrected to them), in the DFT code, 12 runs (109 to 110 atoms): 117 to 412 s each on 8 vCPUs (AMD EPYC, AMD EPYC 9755, Intel Xeon).", "PBEsol points of a first look at a cluster (first steps chosen on PET-OMat-S v1.0.0, corrected to them), in the DFT code, 13 runs (109 to 110 atoms): 119 to 479 s each on 8 vCPUs (AMD EPYC, AMD EPYC 9755, Intel Xeon).", "PBEsol points that relax a cluster (first steps chosen on PET-OMat-S v1.0.0, corrected to them), in the DFT code, 3 runs (110 atoms): 402 to 613 s each on 8 vCPUs (Intel Xeon).", "PBEsol points that relax a cluster, in the DFT code (110 atoms): 603 s on 8 vCPUs (Intel Xeon).", "PBEsol points that relax a cluster (first steps chosen on PET-MAD-S v1.6.0, corrected to them), in the DFT code, 4 runs (110 atoms): 145 to 233 s each on 8 vCPUs (AMD EPYC, Intel Xeon).", "PBEsol points that relax a cluster, with the search for lower states, in the DFT code, 7 runs (109 to 110 atoms): 325 to 1,880 s each on 32 vCPUs (AMD EPYC, AMD EPYC 9755).", "PBEsol points that relax a cluster, with the search for lower states (first steps chosen on PET-OMat-S v1.0.0, corrected to them), in the DFT code, 2 runs (110 atoms): 430 to 2,321 s each on 32 vCPUs (AMD EPYC, Intel Xeon).", "PBEsol points that relax a cluster, with the search for lower states (first steps chosen on PET-MAD-S v1.6.0, corrected to them), in the DFT code, 3 runs (110 atoms): 556 to 1,190 s each on 32 vCPUs (AMD EPYC, AMD EPYC 9755, Intel Xeon).", "search for a cluster's structures at the lone adatom's depth, on the learned potential PET-MAD-S v1.6.0, 3 runs (110 atoms): 148 to 218 s each on 16 vCPUs (AMD EPYC, Intel Xeon).", "search for a cluster's structures at the lone adatom's depth, on the learned potential PET-OMat-S v1.0.0, 3 runs (110 atoms): 126 to 190 s each on 16 vCPUs (AMD EPYC, Intel Xeon).", "PBEsol points of a first look at a cluster (first steps chosen on PET-MAD-S v1.6.0, corrected to them), in the DFT code, 5 runs (110 atoms): 18 to 30 s each on one H100.", "PBEsol points of a first look at a cluster (first steps chosen on PET-OMat-S v1.0.0, corrected to them), in the DFT code, 6 runs (110 atoms): 18 to 23 s each on one H100.", "r²SCAN+rVV10 points that relax a cluster, with the search for lower states (first steps chosen on PET-MAD-S v1.6.0, corrected to them), in the DFT code (110 atoms): 6,546 s on 32 vCPUs (Intel Xeon).", "RPBE points that relax a cluster, with the search for lower states (first steps chosen on PET-MAD-S v1.6.0, corrected to them), in the DFT code (110 atoms): 1,442 s on 32 vCPUs (Intel Xeon).", "PBEsol single points of a cluster lifted off its slab, with the search for lower states, in the DFT code, 2 runs (2 atoms): 19 s each on 8 vCPUs (AMD EPYC, AMD EPYC 9755).", "r²SCAN+rVV10 points that relax a cluster, with the search for lower states, in the DFT code, 3 runs (109 to 110 atoms): 5,780 to 9,885 s each on 32 vCPUs (AMD EPYC 9755, Intel Xeon).", "RPBE points that relax a cluster, with the search for lower states, in the DFT code, 3 runs (109 to 110 atoms): 813 to 1,986 s each on 32 vCPUs (AMD EPYC 9755, Intel Xeon).", "r²SCAN+rVV10 relaxation of a clean slab (108 atoms): 5,467 s on 16 vCPUs (AMD EPYC).", "PBEsol relaxation of a clean slab, 2 runs (108 atoms): 94 to 536 s each on 16 vCPUs (AMD EPYC).", "test of whether clusters break a slab's bonds, on the learned potential PET-MAD-S v1.6.0 (112 atoms): 296 s on 4 vCPUs (AMD EPYC).", "test of whether clusters break a slab's bonds, on the learned potential PET-OMat-S v1.0.0 (112 atoms): 259 s on 4 vCPUs (AMD EPYC).", "drawing of a cluster's random starts, 14 runs (109 to 114 atoms): 3 to 5 s each on 4 vCPUs (AMD EPYC, Intel Xeon).", "RPBE relaxation of a clean slab, 2 runs (108 atoms): 120 to 1,288 s each on 16 vCPUs (AMD EPYC).", "PBEsol points of a first look at a cluster, in the DFT code, 3 runs (109 atoms): 269 to 565 s each on 16 vCPUs (AMD EPYC, Intel Xeon).", "PBEsol points of a first look at a cluster (first steps chosen on PET-MAD-S v1.6.0, corrected to them), in the DFT code (109 atoms): 180 s on 16 vCPUs (Intel Xeon).", "PBEsol points of a first look at a cluster (first steps chosen on PET-OMat-S v1.0.0, corrected to them), in the DFT code, 4 runs (109 atoms): 165 to 545 s each on 16 vCPUs (AMD EPYC, Intel Xeon).", "PBEsol single point of a clean slab, with the search for lower states, in the DFT code (108 atoms): 505 s on 16 vCPUs (AMD EPYC).", "PBEsol states of a free atom in the DFT code (1 atoms): 22 s on 8 vCPUs (AMD EPYC).", "PBEsol relaxation of a bulk metal in the DFT code (1 atoms): 7 s on 8 vCPUs (AMD EPYC).", "r²SCAN+rVV10 single point of a clean slab, with the search for lower states, in the DFT code (108 atoms): 10,185 s on 16 vCPUs (Intel Xeon).", "r²SCAN+rVV10 states of a free atom in the DFT code (1 atoms): 323 s on 8 vCPUs (AMD EPYC).", "r²SCAN+rVV10 relaxation of a bulk metal in the DFT code (1 atoms): 10 s on 8 vCPUs (AMD EPYC).", "RPBE single point of a clean slab, with the search for lower states, in the DFT code (108 atoms): 939 s on 16 vCPUs (AMD EPYC).", "RPBE states of a free atom in the DFT code (1 atoms): 31 s on 8 vCPUs (AMD EPYC).", "RPBE relaxation of a bulk metal in the DFT code (1 atoms): 9 s on 8 vCPUs (AMD EPYC)."]}